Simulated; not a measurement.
{"material": "R-3 ZnGeO₃(0001) on P-3m1 Ge₂As₂Te₅(0001)", "family": "junctions of semiconductors and insulators", "design": {"substrate": "Ge2As2Te5", "film": "ZnGeO3", "fit": 1}, "method": "One abrupt interface between two stoichiometric slabs in vacuum, at 0 K, with the film strained to the substrate. Indices are on the axes of each space group's standard setting. Each crystal was relaxed beforehand in r²SCAN+rVV10 in VASP. The learned potential PET-MAD ranked its faces and endings, and with D3 chose the arrangement, and but for magnetic metals and some other magnets set the film's thinning and inner displacements and each slab's far face, which DFT holds as they are. r²SCAN+rVV10 in our DFT code (PAW, 480 eV, dipole correction) relaxed up to 6 Å on each side of the interface, and the same atoms of each slab alone, for up to three pairs of endings. The values are those of the pair with the highest work of separation less the cost of its two cuts, which is the potential's less what the bare slabs gain in DFT. Band edges are those of the unstrained bulk crystals in HSE06, plus any spin–orbit shift from r²SCAN in VASP, lined up by the atoms' potentials in each slab's middle, and followed to the interface along any field there.", "check_against_measurements": {"summary": "The valence offsets were compared with published measurements on 103 pairs, whatever face was measured, and the conduction offsets on 40, many of them derived from measured gaps. They were 0.91 and 0.93 eV off (root mean square). Half of the valence offsets were within 0.38 eV, but 19 missed by over 1 eV, and the worst by 3.9 eV. Sorted afterwards, those with a face that is said to be made neutral by a partly filled plane, or with a warning of a field, did no better than predicting no change, and those with a gap of over 6 eV were about 1.2 eV off. The work and the dipole are unchecked. About a fifth of the library was added after this comparison: most of its magnets, ordered alloys and semimetals, every crystal of over 24 atoms, and those with Pr, Nd or a noble gas.", "properties": {"valence offset": {"bar": "missed, with a mean error in a change of 0.92 eV, against a bar of 0.35 and 1.76 for predicting no change", "least_change_taken_as_resolved": "0.95 eV"}, "conduction offset": {"bar": "missed, with a mean error in a change of 0.70 eV, against a bar of 0.35 and 1.42 for predicting no change", "least_change_taken_as_resolved": "0.95 eV"}}}, "known_limit": "Our DFT code often warns that a k-mesh, which is shifted off Γ, lacks the crystal's symmetry. For 107 bulk crystals with that warning, the HSE06 gaps were within 0.1 eV of VASP's. Its effect on the slabs is untested.", "warnings": ["Spin–orbit coupling may close or invert Ge₂As₂Te₅'s gap, which these edges don't allow for, so they may be out by a few tenths of an eV.", "Nothing tests how far the two crystals would react in time, or whether this interface could be grown. Other faces, endings or oxygen contents can give very different values."], "substrate": {"formula": "Ge2As2Te5", "space_group": "P-3m1", "lattice_lengths_A": [4.111, 4.111, 16.885], "face": "(0001)", "cells_in_the_ending": 1, "outer_planes_before_relaxing": "Te, As at 1.5 Å", "on_the_relaxed_bare_face": "each element's outermost atom lies at a depth of 0.0 Å for Te, 1.5 Å for As and 5.1 Å for Ge", "hse06_gap_eV": 0.45, "r2scan_rvv10_gap_without_spin_orbit_coupling_eV": 0.33, "spin_orbit_coupling_included": true, "bare_ionisation_energy_eV": 4.76, "bare_electron_affinity_eV": 4.31}, "film": {"formula": "ZnGeO3", "space_group": "R-3", "lattice_lengths_A": [4.965, 4.965, 13.788], "face": "(0001)", "cells_in_the_ending": 1, "outer_planes_before_relaxing": "Zn, O₃ at 0.8 Å, Ge₂ at 1.8 Å, O₃ at 2.9 Å", "on_the_relaxed_bare_face": "each element's outermost atom lies at a depth of 0.0 Å for Zn, 0.4 Å for O and 1.4 Å for Ge", "note": "The lattice lengths are the unstrained crystal's, and the bare levels the strained film's.", "hse06_gap_eV": 4.46, "r2scan_rvv10_gap_without_spin_orbit_coupling_eV": 3.2, "spin_orbit_coupling_included": true, "bare_ionisation_energy_eV": 7.06, "bare_electron_affinity_eV": 2.6}, "fit": "3 cells of ZnGeO₃(0001) on 4 of Ge₂As₂Te₅(0001), with [01-10] along [11-20], in 58.5 Å² and 192 atoms; the film is strained by −4.4% and −4.4% in the plane and +3.5% along its normal", "values": {"valence_offset_eV": -1.49, "conduction_offset_eV": 2.52, "work_of_separation_J_per_m2": 0.58, "shortest_distance_across_A": 2.75, "interface_dipole_eV": 0.81, "alignment": "straddling (type I), with the lower conduction edge in Ge₂As₂Te₅ and the higher valence edge in Ge₂As₂Te₅"}, "standard_errors": {}, "definitions": {"valence_offset_eV": "The film's valence edge less the substrate's.", "conduction_offset_eV": "The film's conduction edge less the substrate's.", "work_of_separation_J_per_m2": "The energy to part the interface into two relaxed slabs, with the film still strained.", "shortest_distance_across_A": "The shortest distance between an atom of the substrate and one of the film.", "interface_dipole_eV": "How far joining raises the film's levels against the substrate's, from where a common vacuum level puts them."}, "search": ["the learned potential PET-MAD, with D3's dispersion, relaxed 32 placings, and has a work of separation of 0.60 J/m² for this one", "Ge₂As₂Te₅ ends, before relaxing and in one cell of its face, in Te, As at 1.5 Å", "ZnGeO₃ ends, before relaxing and in one cell of its face, in Zn, O₃ at 0.8 Å, Ge₂ at 1.8 Å, O₃ at 2.9 Å"], "other_endings": [], "bonding": "shortest distance across 2.75 Å (Zn–Te, the film's atom first); contacts within 1.17 times their covalent radii and 0.7 Å of both atoms' shortest: Zn–Te 5.1 per nm² at 2.75–2.79 Å", "structure": {"cell_A": [[8.222, 0.0, 0.0], [-4.111, 7.12, 0.0], [0.0, 0.0, 64.0]], "symbols": "Te As Te Ge Te Ge Te As Te Te As Te Ge Te Ge Te As Te Te As Te Ge Te Ge Te As Te Te As Te Ge Te Ge Te As Te Te As Te Ge Te Ge Te As Te Te As Te Ge Te Ge Te As Te Te As Te Ge Te Ge Te As Te Te As Te Ge Te Ge Te As Te Zn O O O Ge Ge O O O Zn Zn O O O Ge Ge O O O Zn Zn O O O Ge Ge O O O Zn Zn O O O Ge Ge O O O Zn Zn O O O Ge Ge O O O Zn Zn O O O Ge Ge O O O Zn Zn O O O Ge Ge O O O Zn Zn O O O Ge Ge O O O Zn Zn O O O Ge Ge O O O Zn Zn O O O Ge Ge O O O Zn Zn O O O Ge Ge O O O Zn Zn O O O Ge Ge O O O Zn", "substrate_atoms": 72, "positions_from_the_learned_potential_A": [[2.06, 1.19, 6.71], [0.0, 0.0, 8.27], [0.0, 2.37, 10.1], [2.06, 1.19, 11.79], [0.0, 0.0, 13.57], [-0.0, 2.37, 15.34], [2.06, 1.19, 17.04], [0.0, 0.0, 18.91], [-0.0, 2.37, 20.44], [2.06, 1.19, 23.58], [0.0, 0.0, 25.11], [-0.0, 2.37, 26.98], [2.06, 1.19, 28.68], [0.0, 0.0, 30.45], [-0.0, 2.37, 32.23], [2.02, 1.19, 33.94], [0.17, 0.15, 35.74], [0.07, 2.32, 37.35], [0.0, 4.75, 6.71], [-2.05, 3.56, 8.27], [-2.05, 5.94, 10.1], [-0.0, 4.75, 11.79], [-2.06, 3.56, 13.57], [-2.06, 5.93, 15.34], [-0.0, 4.75, 17.04], [-2.06, 3.56, 18.91], [-2.06, 5.93, 20.44], [-0.0, 4.75, 23.58], [-2.06, 3.56, 25.11], [-2.06, 5.93, 26.98], [-0.0, 4.75, 28.68], [-2.06, 3.56, 30.45], [-2.06, 5.93, 32.23], [0.01, 4.78, 33.94], [5.94, 3.65, 35.73], [-2.06, 5.94, 37.3], [6.17, 1.19, 6.71], [4.11, 0.0, 8.27], [4.12, 2.37, 10.1], [6.17, 1.19, 11.79], [-0.0, 7.12, 13.57], [4.11, 2.37, 15.34], [6.17, 1.19, 17.04], [-0.0, 7.12, 18.91], [4.11, 2.37, 20.44], [6.17, 1.19, 23.58], [-0.0, 7.12, 25.11], [4.11, 2.37, 26.98], [6.17, 1.19, 28.68], [-0.0, 7.12, 30.45], [4.11, 2.37, 32.23], [6.16, 1.19, 33.92], [0.03, 6.89, 35.73], [4.12, 2.49, 37.36], [4.11, 4.75, 6.71], [2.06, 3.56, 8.27], [2.06, 5.94, 10.1], [4.11, 4.75, 11.79], [2.06, 3.56, 13.57], [2.06, 5.93, 15.34], [4.11, 4.75, 17.04], [2.06, 3.56, 18.91], [2.06, 5.93, 20.44], [4.11, 4.75, 23.58], [2.06, 3.56, 25.11], [2.06, 5.93, 26.98], [4.11, 4.75, 28.68], [2.06, 3.56, 30.45], [2.06, 5.93, 32.23], [4.12, 4.72, 33.94], [2.06, 3.56, 35.91], [1.94, 5.9, 37.36], [0.64, 5.96, 57.29], [4.73, 0.64, 56.9], [2.21, 0.34, 56.9], [3.21, 2.67, 56.9], [6.12, 1.21, 55.89], [3.38, 1.21, 55.74], [4.79, 1.87, 54.72], [-0.87, 2.04, 54.72], [2.11, 6.86, 54.72], [0.64, 5.96, 53.78], [6.12, 1.21, 53.04], [1.96, 0.58, 52.12], [3.55, 2.77, 52.12], [4.65, 0.29, 52.12], [3.38, 1.21, 51.17], [0.64, 5.96, 50.9], [2.07, 1.85, 49.95], [4.59, 2.03, 49.95], [-0.62, 6.88, 49.95], [6.12, 1.21, 49.05], [3.38, 1.21, 48.27], [7.44, 0.58, 47.37], [4.92, 0.39, 47.37], [6.02, 2.67, 47.37], [4.75, 3.59, 46.42], [6.12, 1.21, 46.15], [-0.67, 1.85, 45.2], [1.85, 6.78, 45.2], [4.86, 2.13, 45.2], [3.39, 1.21, 44.27], [0.64, 5.94, 43.51], [4.71, 0.57, 42.64], [2.16, 0.37, 42.58], [3.26, 2.68, 42.61], [6.13, 1.21, 41.63], [3.39, 1.2, 41.44], [4.8, 1.83, 40.5], [-0.89, 2.05, 40.49], [2.14, 6.87, 40.5], [4.73, 3.57, 39.79], [4.75, 3.59, 57.29], [4.73, 5.38, 56.9], [2.21, 5.08, 56.9], [7.32, 0.29, 56.9], [-2.1, 5.96, 55.89], [3.38, 5.96, 55.74], [-3.43, 6.61, 54.72], [-0.87, 6.78, 54.72], [-2.0, 4.48, 54.72], [4.75, 3.59, 53.78], [-2.1, 5.96, 53.04], [1.96, 5.32, 52.12], [7.66, 0.39, 52.12], [4.65, 5.04, 52.12], [3.38, 5.96, 51.17], [4.75, 3.59, 50.9], [2.07, 6.6, 49.95], [-3.63, 6.78, 49.95], [3.49, 4.51, 49.95], [-2.1, 5.96, 49.05], [3.38, 5.96, 48.27], [-0.79, 5.32, 47.37], [4.92, 5.14, 47.37], [1.91, 0.29, 47.37], [0.64, 1.21, 46.42], [-2.1, 5.96, 46.15], [-0.67, 6.6, 45.2], [-2.26, 4.41, 45.2], [-3.36, 6.88, 45.2], [3.38, 5.97, 44.27], [4.74, 3.6, 43.51], [4.73, 5.32, 42.58], [2.18, 5.12, 42.61], [7.4, 0.3, 42.64], [-2.09, 5.96, 41.54], [3.39, 5.96, 41.43], [-3.44, 6.58, 40.41], [-0.88, 6.81, 40.41], [-1.96, 4.47, 40.41], [0.65, 1.23, 39.79], [0.64, 1.21, 57.29], [0.62, 3.01, 56.9], [6.32, 2.71, 56.9], [-0.9, 5.04, 56.9], [2.01, 3.59, 55.89], [-0.73, 3.59, 55.74], [0.68, 4.24, 54.72], [3.24, 4.41, 54.72], [2.11, 2.11, 54.72], [0.64, 1.21, 53.78], [2.01, 3.59, 53.04], [6.07, 2.95, 52.12], [-0.56, 5.14, 52.12], [0.54, 2.67, 52.12], [-0.73, 3.59, 51.17], [0.64, 1.21, 50.9], [-2.04, 4.22, 49.95], [0.48, 4.41, 49.95], [-0.62, 2.13, 49.95], [2.01, 3.59, 49.05], [-0.73, 3.59, 48.27], [3.33, 2.95, 47.37], [0.81, 2.77, 47.37], [1.91, 5.04, 47.37], [0.64, 5.96, 46.42], [2.01, 3.59, 46.15], [3.44, 4.22, 45.2], [1.85, 2.03, 45.2], [0.75, 4.51, 45.2], [-0.73, 3.58, 44.27], [0.66, 1.22, 43.51], [0.61, 2.95, 42.61], [6.28, 2.76, 42.64], [-0.84, 5.06, 42.58], [2.02, 3.58, 41.57], [-0.73, 3.58, 41.43], [0.66, 4.17, 40.43], [3.21, 4.46, 40.43], [2.18, 2.11, 40.43], [0.67, 5.94, 39.79]], "relaxed_positions_A": [[2.06, 1.19, 6.71], [0.0, 0.0, 8.27], [0.0, 2.37, 10.1], [2.06, 1.19, 11.79], [0.0, 0.0, 13.57], [0.0, 2.37, 15.34], [2.06, 1.19, 17.04], [0.0, 0.0, 18.91], [0.0, 2.37, 20.44], [2.06, 1.19, 23.58], [0.0, 0.0, 25.11], [0.0, 2.37, 26.98], [2.06, 1.19, 28.68], [0.0, 0.0, 30.45], [0.0, 2.37, 32.23], [2.05, 1.16, 33.95], [0.15, 0.16, 35.75], [0.09, 2.3, 37.4], [0.0, 4.75, 6.71], [-2.05, 3.56, 8.27], [-2.05, 5.94, 10.1], [0.0, 4.75, 11.79], [-2.06, 3.56, 13.57], [-2.06, 5.93, 15.34], [0.0, 4.75, 17.04], [-2.06, 3.56, 18.91], [-2.06, 5.93, 20.44], [0.0, 4.75, 23.58], [-2.06, 3.56, 25.11], [-2.06, 5.93, 26.98], [0.0, 4.75, 28.68], [-2.06, 3.56, 30.45], [-2.06, 5.93, 32.23], [0.05, 4.77, 33.96], [5.93, 3.67, 35.74], [-2.03, 5.91, 37.33], [6.17, 1.19, 6.71], [4.11, 0.0, 8.27], [4.12, 2.37, 10.1], [6.17, 1.19, 11.79], [0.0, 7.12, 13.57], [4.11, 2.37, 15.34], [6.17, 1.19, 17.04], [0.0, 7.12, 18.91], [4.11, 2.37, 20.44], [6.17, 1.19, 23.58], [0.0, 7.12, 25.11], [4.11, 2.37, 26.98], [6.17, 1.19, 28.68], [0.0, 7.12, 30.45], [4.11, 2.37, 32.23], [6.2, 1.17, 33.91], [0.02, 6.9, 35.77], [4.15, 2.48, 37.39], [4.11, 4.75, 6.71], [2.06, 3.56, 8.27], [2.06, 5.94, 10.1], [4.11, 4.75, 11.79], [2.06, 3.56, 13.57], [2.06, 5.93, 15.34], [4.11, 4.75, 17.04], [2.06, 3.56, 18.91], [2.06, 5.93, 20.44], [4.11, 4.75, 23.58], [2.06, 3.56, 25.11], [2.06, 5.93, 26.98], [4.11, 4.75, 28.68], [2.06, 3.56, 30.45], [2.06, 5.93, 32.23], [4.14, 4.71, 33.94], [2.04, 3.56, 35.99], [1.99, 5.89, 37.4], [0.66, 5.95, 57.31], [4.74, 0.63, 56.91], [2.22, 0.33, 56.91], [3.22, 2.66, 56.91], [6.14, 1.21, 55.9], [3.4, 1.21, 55.76], [4.81, 1.86, 54.74], [-0.85, 2.03, 54.74], [2.12, 6.85, 54.74], [0.66, 5.95, 53.79], [6.14, 1.21, 53.06], [1.97, 0.57, 52.14], [3.56, 2.76, 52.14], [4.66, 0.29, 52.14], [3.4, 1.2, 51.19], [0.66, 5.95, 50.92], [2.08, 1.84, 49.97], [4.6, 2.02, 49.97], [-0.61, 6.87, 49.97], [6.14, 1.2, 49.06], [3.4, 1.2, 48.29], [7.45, 0.57, 47.38], [4.93, 0.39, 47.38], [6.03, 2.66, 47.38], [4.77, 3.58, 46.43], [6.14, 1.2, 46.16], [-0.66, 1.84, 45.21], [1.86, 6.77, 45.21], [4.87, 2.12, 45.21], [3.41, 1.2, 44.31], [0.66, 5.93, 43.53], [4.72, 0.56, 42.64], [2.17, 0.37, 42.58], [3.29, 2.68, 42.62], [6.14, 1.2, 41.64], [3.41, 1.2, 41.45], [4.81, 1.81, 40.49], [-0.89, 2.05, 40.48], [2.17, 6.87, 40.48], [4.76, 3.57, 39.86], [4.77, 3.58, 57.31], [4.74, 5.38, 56.91], [2.22, 5.08, 56.91], [7.33, 0.28, 56.91], [-2.08, 5.95, 55.9], [3.4, 5.95, 55.76], [-3.41, 6.61, 54.74], [-0.85, 6.78, 54.74], [-1.99, 4.47, 54.74], [4.77, 3.58, 53.79], [-2.08, 5.95, 53.06], [1.97, 5.32, 52.14], [7.67, 0.39, 52.14], [4.66, 5.03, 52.14], [3.4, 5.95, 51.19], [4.77, 3.58, 50.92], [2.08, 6.59, 49.97], [-3.62, 6.77, 49.97], [3.5, 4.5, 49.97], [-2.08, 5.95, 49.06], [3.4, 5.95, 48.29], [-0.77, 5.32, 47.38], [4.93, 5.13, 47.38], [1.92, 0.29, 47.38], [0.66, 1.2, 46.43], [-2.08, 5.95, 46.16], [-0.66, 6.59, 45.21], [-2.25, 4.4, 45.21], [-3.35, 6.87, 45.21], [3.4, 5.96, 44.31], [4.76, 3.59, 43.53], [4.74, 5.3, 42.58], [2.18, 5.11, 42.61], [7.41, 0.29, 42.64], [-2.08, 5.95, 41.55], [3.4, 5.96, 41.45], [-3.43, 6.55, 40.41], [-0.88, 6.82, 40.41], [-1.93, 4.47, 40.41], [0.67, 1.22, 39.86], [0.66, 1.2, 57.31], [0.63, 3.0, 56.91], [6.34, 2.7, 56.91], [-0.89, 5.03, 56.91], [2.03, 3.58, 55.9], [-0.71, 3.58, 55.76], [0.7, 4.23, 54.74], [3.26, 4.4, 54.74], [2.12, 2.1, 54.74], [0.66, 1.2, 53.79], [2.03, 3.58, 53.06], [6.08, 2.94, 52.14], [-0.55, 5.13, 52.14], [0.55, 2.66, 52.14], [-0.71, 3.58, 51.19], [0.66, 1.2, 50.92], [-2.03, 4.21, 49.97], [0.49, 4.4, 49.97], [-0.61, 2.12, 49.97], [2.03, 3.58, 49.06], [-0.71, 3.58, 48.29], [3.34, 2.94, 47.38], [0.82, 2.76, 47.38], [1.92, 5.03, 47.38], [0.66, 5.95, 46.43], [2.03, 3.58, 46.16], [3.45, 4.21, 45.21], [1.86, 2.02, 45.21], [0.76, 4.5, 45.21], [-0.72, 3.57, 44.31], [0.68, 1.21, 43.53], [0.63, 2.94, 42.61], [6.29, 2.75, 42.64], [-0.82, 5.06, 42.58], [2.03, 3.57, 41.58], [-0.71, 3.57, 41.45], [0.68, 4.15, 40.42], [3.21, 4.46, 40.43], [2.21, 2.11, 40.43], [0.67, 5.93, 39.86]], "largest_force_eV_per_A": 0.063}, "run_times": ["structure search with the learned potential PET-MAD and D3 (192 atoms): 420 s on 16 vCPUs (Intel Xeon).", "r²SCAN+rVV10 potentials and edges of a bulk crystal in our DFT code, 2 runs (9 to 10 atoms): 5 to 10 s each on 16 vCPUs (AMD EPYC, Intel Xeon).", "HSE06 band edges of a bulk crystal in our DFT code, 2 runs (9 to 10 atoms): 16 to 26 s each on 16 vCPUs (Intel Xeon).", "r²SCAN+rVV10 relaxation of a slab in our DFT code, 3 runs (72 to 192 atoms): 81 to 959 s each on 16 vCPUs (AMD EPYC, Intel Xeon).", "r²SCAN+rVV10 single point of a slab in our DFT code (192 atoms): 383 s on 60 vCPUs (Intel Xeon).", "r²SCAN+rVV10 single point of a slab in our DFT code, 2 runs (72 to 120 atoms): 92 to 128 s each on 16 vCPUs (AMD EPYC, Intel Xeon)."]}